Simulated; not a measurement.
{"property": "nucleation of a metal on a surface: a small cluster, flat against heaped", "metal": "Pd", "atoms": 6, "substrate": "bare TaC(100)", "series": ["Pd clusters on bare TaC(100), by the number of atoms", "Clusters of 6 atoms on bare TaC(100), by the metal", "Clusters of 6 Pd atoms, by the substrate"], "slab": "The slab was cut from the bulk crystal, with 4 atomic layers. The lowest 2 are held at the bulk's places. Its cell has 104 atoms. ", "method": "Plane-wave PAW DFT, with a dipole correction, a 3×3 k-mesh and 0.15 eV of Gaussian smearing, from which the energies are extrapolated to none. r²SCAN+rVV10 (cutoff 450 eV) chose the structures. RPBE (420 eV) and PBEsol (420 eV) relaxed those again wherever they give a value, with no wider search. All are on r²SCAN+rVV10's lattice. In the DFT code each final energy had a search for lower electronic states with collinear spins, which doesn't try every magnetic order. There is no spin–orbit, zero-point or thermal term, and no vibrations were calculated. The free atom is in each method's lowest state, which needn't be the real atom's.", "search": "The learned potentials PET-MAD-S v1.6.0 and PET-OMat-S v1.0.0 (with D3) and a third one relaxed 490 random, grown and altered starts, and any that split or came within 4.3 Å of its periodic image was dropped. r²SCAN+rVV10 at 450 eV on a 2×2 k-mesh shifted off Γ began to relax 21 of their low structures, and went on with 7, of which 2 had the full settings. A potential also chose some of the relaxations' steps, but every structure here ends on DFT's own forces (at most 0.06 eV/Å, or 0.08 in the other relaxed methods).", "definitions": "A cluster is heaped if an atom sits on top of others, or stands over 1.2 Å above one and clearly further from the slab, so an upright one counts. Any other is called flat, and can be tilted, puckered or even three-dimensional. Either may be a saddle. One under which a bond of the slab has parted counts apart, as reacted. Reactions, alloying and defects weren't searched for. But for their difference, the energies are of the lower of flat and heaped, and a positive binding is a gain.", "known_errors": "This method missed our own marks against measurements. In r²SCAN+rVV10, dimers' binding on metals had a median error of 47% (0.09 eV; always guessing the measured median gives 34%), too strong in 6 of 14, with the right sign in 10 of 11 changes over 0.1 eV. Lone atoms' binding, nearly all on metals, had a median error of 26% (0.53 eV; always guessing the measured median gives 15%), too strong in 21 of 26, with the right sign in 48 of 62 changes over 0.1 eV. Whether the flat cluster of six is the lower gave the observed wetting in 50 of 59 pairs, and wrongly said 'wets' in 9 and 'does not wet' in 0, while guessing that metals alone are wetted gets 50. No nitride, silica or passivated face was among these. A search of twice the effort from another seed, on 25 random pairs of this sort, ended over 0.1 eV lower for 8 of 129 structures and as much higher for 1 (by at most 1.2 eV, or 11% of that one's binding against free atoms). It found 6 forms that the first hadn't, and missed 3. With a denser mesh (and a metal one layer thicker) or a wider sheet, the binding per atom of 12 clusters of four against free atoms moved by at most 0.09 eV (2%). Heaped less flat moved by at most 0.11 eV (10% of its mean size), but for one case whose new search missed the lowest heap, by 2.0 eV.", "doubts": ["Bulk Pd is magnetic in r²SCAN+rVV10 and RPBE, which the real metal isn't."], "energies_eV": {"heaped less flat, for the whole cluster (positive if flat is lower)": {"r²SCAN+rVV10": 0.21, "RPBE": 0.03, "PBEsol": 0.28}, "binding per atom, against lone adatoms": {"r²SCAN+rVV10": 0.55, "RPBE": 0.38, "PBEsol": 0.56}, "binding of the last atom, against a lone adatom": {"r²SCAN+rVV10": 0.72, "RPBE": 0.35, "PBEsol": 0.78}, "energy per atom over the bulk metal": {"r²SCAN+rVV10": 0.27, "RPBE": 0.08, "PBEsol": 0.17}, "binding per atom, against free atoms": {"r²SCAN+rVV10": 4.17, "RPBE": 3.02, "PBEsol": 4.27}, "binding against two clusters, of 4 and 2 atoms": {"r²SCAN+rVV10": 0.72, "RPBE": 0.48, "PBEsol": 0.69}, "binding against two clusters, of 3 and 3 atoms": {"r²SCAN+rVV10": 0.98, "RPBE": 0.68, "PBEsol": 0.97}}, "agreement_on_the_sign": {"heaped less flat, for the whole cluster (positive if flat is lower)": "too close to tell, as a value is within 0.05 eV of zero", "binding per atom, against lone adatoms": "all 3 methods agree"}, "structures_in_r²SCAN+rVV10": {"surface_cell_ang": [[11.35, 0.0], [0.0, 11.35]], "flat": {"shape": "planar", "raised_atoms": 0, "distances_between_neighbours_ang": [2.8, 2.8, 2.81, 2.81, 2.81, 2.81, 2.81], "each_atom's_nearest_in_the_slab_ang": ["C 2.02", "C 2.01", "C 2.02", "C 2.01", "C 2.02", "C 2.02"], "heights_over_the_clean_slab's_highest_atom_but_H_ang": [1.89, 1.87, 1.88, 1.87, 1.89, 1.88], "largest_move_of_a_slab_atom_but_H_ang": 0.12, "bader_charge_e": -1.51, "atoms'_Hirshfeld_moments_muB": [0.0, 0.0, 0.0, 0.0, 0.0, 0.0], "moment_of_the_cell_muB": 0.0, "work_function_eV": 4.08, "binding_within_the_cluster_lifted_off_and_frozen_eV": 8.59, "binding_of_that_frozen_cluster_to_the_slab_eV": 16.44, "distance_to_its_periodic_image_ang": 5.1, "atoms_from_its_middle_ang": ["Pd 1.16 -0.80 0.01", "Pd 0.38 3.14 -0.01", "Pd -2.69 -1.56 0.00", "Pd -0.38 -3.14 -0.01", "Pd -1.16 0.79 0.01", "Pd 2.69 1.56 0.00"], "nearest_slab_atoms_ang": ["C -0.44 -3.52 -1.98", "C 0.44 3.53 -1.98", "C 1.33 -0.89 -2.00", "C -1.33 0.89 -2.00", "C -3.10 -1.76 -1.97", "C 3.10 1.76 -1.97", "Ta 0.87 1.31 -1.95", "Ta -0.87 -1.31 -1.95", "Ta -1.80 3.09 -2.02", "Ta 1.80 -3.09 -2.02", "Ta 3.54 -0.47 -2.01", "Ta -3.54 0.47 -2.01", "Ta -2.66 -3.99 -2.03", "Ta 2.66 3.99 -2.03", "Ta 0.00 5.68 -2.02", "Ta -5.26 -2.19 -2.05", "Ta 5.26 2.19 -2.05"]}, "heaped": {"shape": "three-dimensional", "raised_atoms": 1, "distances_between_neighbours_ang": [2.65, 2.66, 2.69, 2.69, 2.78, 2.79, 2.8, 2.8, 2.8], "each_atom's_nearest_in_the_slab_ang": ["C 2.02", "Ta 3.74", "C 2.02", "C 2.02", "C 2.01", "C 2.02"], "heights_over_the_clean_slab's_highest_atom_but_H_ang": [1.87, 3.67, 1.86, 1.89, 1.87, 1.86], "largest_move_of_a_slab_atom_but_H_ang": 0.14, "bader_charge_e": -1.35, "atoms'_Hirshfeld_moments_muB": [0.0, 0.0, 0.0, 0.0, 0.0, 0.0], "moment_of_the_cell_muB": 0.0, "work_function_eV": 4.03, "binding_within_the_cluster_lifted_off_and_frozen_eV": 10.44, "binding_of_that_frozen_cluster_to_the_slab_eV": 14.37, "distance_to_its_periodic_image_ang": 5.1, "atoms_from_its_middle_ang": ["Pd -2.08 -1.10 -0.30", "Pd -0.16 -0.73 1.50", "Pd 1.74 -0.35 -0.31", "Pd -0.56 1.24 -0.28", "Pd 0.21 -2.70 -0.30", "Pd 0.84 3.64 -0.31"], "nearest_slab_atoms_ang": ["C 0.26 -2.99 -2.29", "C 2.04 -0.34 -2.30", "C -2.40 -1.22 -2.29", "C 1.16 4.05 -2.26", "C -0.64 1.42 -2.29", "Ta -0.19 -0.78 -2.24", "Ta 1.63 1.85 -2.26", "Ta -1.12 3.60 -2.27", "Ta -2.86 1.00 -2.30", "Ta 2.50 -2.56 -2.30", "Ta -1.98 -3.46 -2.31", "Ta 0.70 -5.15 -2.29", "Ta 4.22 0.10 -2.32", "Ta -4.57 -1.66 -2.33", "Ta 3.35 4.48 -2.34"]}}, "lone_adatom": {"binding_against_the_free_atom_eV": {"r²SCAN+rVV10": 3.62, "RPBE": 2.64, "PBEsol": 3.71}, "in_r²SCAN+rVV10": {"each_atom's_nearest_in_the_slab_ang": ["C 1.99"], "heights_over_the_clean_slab's_highest_atom_but_H_ang": [1.84], "largest_move_of_a_slab_atom_but_H_ang": 0.12, "bader_charge_e": -0.31, "atoms'_Hirshfeld_moments_muB": [0.0], "moment_of_the_cell_muB": 0.0, "work_function_eV": 3.56}}, "free_atom's_unpaired_electrons": {"r²SCAN+rVV10": 0.0, "RPBE": 0.0, "PBEsol": 0.0}, "bulk_metal_cohesive_energy_eV": {"r²SCAN+rVV10": 4.44, "RPBE": 3.09, "PBEsol": 4.44}, "clean_slab_in_r²SCAN+rVV10": {"work_function_eV": 3.57}, "other_runs": "Those of the lone adatom, the clean slab and the other references are in this pair's record of two atoms, and each smaller cluster's in its own.", "run_times": ["relaxations with a learned potential, and not DFT, 5 runs (110 atoms): 1 to 22 s each on one shared H100.", "search for a cluster's structures on the learned potential PET-MAD-S v1.6.0 (110 atoms): 397 s on 8 vCPUs (Intel Xeon).", "search for a cluster's structures on the learned potential PET-OMat-S v1.0.0 (110 atoms): 358 s on 8 vCPUs (AMD EPYC).", "r²SCAN+rVV10 points of a first look at a cluster, in the DFT code, 7 runs (110 atoms): 12 to 14 s each on one H100.", "r²SCAN+rVV10 points of a first look at a cluster (first steps chosen on PET-MAD-S v1.6.0, corrected to them), in the DFT code, 9 runs (110 atoms): 21 to 40 s each on one H100.", "r²SCAN+rVV10 points of a first look at a cluster (first steps chosen on PET-OMat-S v1.0.0, corrected to them), in the DFT code, 5 runs (110 atoms): 19 to 20 s each on one H100.", "r²SCAN+rVV10 points that relax a cluster (first steps chosen on PET-MAD-S v1.6.0, corrected to them), in the DFT code, 4 runs (110 atoms): 23 to 27 s each on one H100.", "r²SCAN+rVV10 points that relax a cluster (first steps chosen on PET-OMat-S v1.0.0, corrected to them), in the DFT code (110 atoms): 32 s on one H100.", "r²SCAN+rVV10 points that relax a cluster, with the search for lower states (first steps chosen on PET-OMat-S v1.0.0, corrected to them), in the DFT code (110 atoms): 56 s on one H100.", "r²SCAN+rVV10 points that relax a cluster, with the search for lower states, in the DFT code (110 atoms): 55 s on one H100.", "RPBE points that relax a cluster, with the search for lower states (first steps chosen on PET-OMat-S v1.0.0, corrected to them), in the DFT code (110 atoms): 38 s on one H100.", "PBEsol points that relax a cluster, with the search for lower states (first steps chosen on PET-OMat-S v1.0.0, corrected to them), in the DFT code (110 atoms): 37 s on one H100.", "r²SCAN+rVV10 single points of a cluster lifted off its slab, with the search for lower states, in the DFT code, 2 runs (6 atoms): 19 s each on one H100.", "RPBE points that relax a cluster, with the search for lower states, in the DFT code (110 atoms): 40 s on one H100.", "PBEsol points that relax a cluster, with the search for lower states, in the DFT code (110 atoms): 35 s on one H100."]}